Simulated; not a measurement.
{"series": "Selective deposition: each precursor on a layer of nPrCOOH [butanoic acid] on amorphous HfO₂ with 6.7 OH per nm²", "what_changes": "the precursor", "about": "These values are gathered from the members' own records, and the series may have further members that aren't given here. A pair of members is compared in the methods that have both. The methods disagree on it if two put it in opposite orders, each by more than any stated margin, and it's otherwise too close to tell if one is within that margin. Signs are counted likewise. A percentage is null where the mean size is within the margin. Agreement between methods doesn't show that they're right.", "quantities": [{"quantity": "the whole precursor's adsorption energy on the full layer, in eV", "methods_and_checks": ["Plane-wave PAW DFT on slabs in the DFT code. Learned potentials proposed the structures, r²SCAN+rVV10 converged them, and any other method is a single point on those. Energies have no zero-point terms. Each member has the fastest of its searched reactions, by transition-state theory at 250 °C and 10 Pa, so the sort can change along the series. A product can fall back until its by-product leaves, or until a further step uses it up, which is assumed to take a second. An H atom that splits off an arriving molecule on a metal is assumed not to return. The layer is one packing in a small periodic cell, on an ideal slab, and a missing molecule repeats in every cell. A real layer has a range of gaps, and boundaries and dirt, and can spread aside to make room. A co-reactant can also change it, as by hydrolysing a silane's remaining ligands. So these numbers don't say whether a real film grows. No barrier in a layer has been checked against a measurement. Forty cases on layers were searched again, from another seed and with twice the effort. In r²SCAN+rVV10, 76 bound states moved by 0.06 eV on average (5% of the binding), and three were lower by 0.2 to 0.9 eV. 126 reactions' tops moved by 0.15 eV (13% of their mean distance from the gas's level): 12 were lower by 0.2 to 1.3 eV, and 14 higher by 0.2 to 1.0. So the fastest rate at 250 °C moved over a hundredfold on 17 of 75 faces. Both searches share their potentials and their rules for sites, and can miss the same path. These are calculated steps on ideal slabs, and no forecast of whether or where a film grows, even where the methods agree. A rule that we built on such steps called 22 of 50 published cases of selective deposition rightly (44%), where always saying “no selectivity” gets 25."], "members": [{"member": "Hf(NMe₂)₄ [tetrakis(dimethylamido)hafnium]", "r²SCAN+rVV10": -0.7, "rev-vdW-DF2": -0.63, "optB88-vdW": -0.97, "HSE06-D3(BJ)": -0.72, "ωB97M-V": -0.81}, {"member": "HfCl₄ [hafnium tetrachloride]", "r²SCAN+rVV10": -0.46, "rev-vdW-DF2": -0.41, "optB88-vdW": -0.63, "HSE06-D3(BJ)": -0.55, "ωB97M-V": -0.53}, {"member": "HfCp(NMe₂)₃ [(cyclopentadienyl)tris(dimethylamido)hafnium]", "r²SCAN+rVV10": -0.79, "rev-vdW-DF2": -0.64, "optB88-vdW": -1.07, "HSE06-D3(BJ)": -0.77, "ωB97M-V": -0.97}], "agreement": {"margin": 0.1, "all methods": {"on_each_member's_sign": {"agree": 3, "disagree": 0}, "on_each_pair's_order": {"agree": 2, "disagree": 0, "too_close_to_tell": 1}}, "rev-vdW-DF2 against r²SCAN+rVV10": {"on_each_member's_sign": {"agree": 3, "disagree": 0}, "on_each_pair's_order": {"agree": 2, "disagree": 0, "too_close_to_tell": 1}, "mean_difference": 0.09, "mean_absolute_difference_as_percent_of_the_mean_size": 13.8, "mean_absolute_difference_in_changes_between_members_as_percent_of_their_mean_size": 30.3}, "optB88-vdW against r²SCAN+rVV10": {"on_each_member's_sign": {"agree": 3, "disagree": 0}, "on_each_pair's_order": {"agree": 2, "disagree": 0, "too_close_to_tell": 1}, "mean_difference": -0.24, "mean_absolute_difference_as_percent_of_the_mean_size": 36.9, "mean_absolute_difference_in_changes_between_members_as_percent_of_their_mean_size": 33.3}, "HSE06-D3(BJ) against r²SCAN+rVV10": {"on_each_member's_sign": {"agree": 3, "disagree": 0}, "on_each_pair's_order": {"agree": 2, "disagree": 0, "too_close_to_tell": 1}, "mean_difference": -0.03, "mean_absolute_difference_as_percent_of_the_mean_size": 6.7, "mean_absolute_difference_in_changes_between_members_as_percent_of_their_mean_size": 33.3}, "ωB97M-V against r²SCAN+rVV10": {"on_each_member's_sign": {"agree": 3, "disagree": 0}, "on_each_pair's_order": {"agree": 2, "disagree": 0, "too_close_to_tell": 1}, "mean_difference": -0.12, "mean_absolute_difference_as_percent_of_the_mean_size": 18.5, "mean_absolute_difference_in_changes_between_members_as_percent_of_their_mean_size": 33.3}}}, {"quantity": "the energy of the fastest reaction's top on the full layer, from the reactants, in eV"}, {"quantity": "the whole precursor's adsorption energy on the layer with one molecule missing, in eV", "methods_and_checks": ["Plane-wave PAW DFT on slabs in the DFT code. Learned potentials proposed the structures, r²SCAN+rVV10 converged them, and any other method is a single point on those. Energies have no zero-point terms. Each member has the fastest of its searched reactions, by transition-state theory at 250 °C and 10 Pa, so the sort can change along the series. A product can fall back until its by-product leaves, or until a further step uses it up, which is assumed to take a second. An H atom that splits off an arriving molecule on a metal is assumed not to return. The layer is one packing in a small periodic cell, on an ideal slab, and a missing molecule repeats in every cell. A real layer has a range of gaps, and boundaries and dirt, and can spread aside to make room. A co-reactant can also change it, as by hydrolysing a silane's remaining ligands. So these numbers don't say whether a real film grows. No barrier in a layer has been checked against a measurement. Forty cases on layers were searched again, from another seed and with twice the effort. In r²SCAN+rVV10, 76 bound states moved by 0.06 eV on average (5% of the binding), and three were lower by 0.2 to 0.9 eV. 126 reactions' tops moved by 0.15 eV (13% of their mean distance from the gas's level): 12 were lower by 0.2 to 1.3 eV, and 14 higher by 0.2 to 1.0. So the fastest rate at 250 °C moved over a hundredfold on 17 of 75 faces. Both searches share their potentials and their rules for sites, and can miss the same path. These are calculated steps on ideal slabs, and no forecast of whether or where a film grows, even where the methods agree. A rule that we built on such steps called 22 of 50 published cases of selective deposition rightly (44%), where always saying “no selectivity” gets 25."], "members": [{"member": "Hf(NMe₂)₄ [tetrakis(dimethylamido)hafnium]", "r²SCAN+rVV10": -0.86, "rev-vdW-DF2": -0.72, "optB88-vdW": -1.14, "HSE06-D3(BJ)": -0.9, "ωB97M-V": -1.0}, {"member": "HfCl₄ [hafnium tetrachloride]", "r²SCAN+rVV10": -0.59, "rev-vdW-DF2": -0.46, "optB88-vdW": -0.77, "HSE06-D3(BJ)": -0.74, "ωB97M-V": -0.71}, {"member": "HfCp(NMe₂)₃ [(cyclopentadienyl)tris(dimethylamido)hafnium]", "r²SCAN+rVV10": -0.98, "rev-vdW-DF2": -0.81, "optB88-vdW": -1.26, "HSE06-D3(BJ)": -0.97, "ωB97M-V": -1.16}], "agreement": {"margin": 0.1, "all methods": {"on_each_member's_sign": {"agree": 3, "disagree": 0}, "on_each_pair's_order": {"agree": 2, "disagree": 0, "too_close_to_tell": 1}}, "rev-vdW-DF2 against r²SCAN+rVV10": {"on_each_member's_sign": {"agree": 3, "disagree": 0}, "on_each_pair's_order": {"agree": 2, "disagree": 0, "too_close_to_tell": 1}, "mean_difference": 0.147, "mean_absolute_difference_as_percent_of_the_mean_size": 18.1, "mean_absolute_difference_in_changes_between_members_as_percent_of_their_mean_size": 10.3}, "optB88-vdW against r²SCAN+rVV10": {"on_each_member's_sign": {"agree": 3, "disagree": 0}, "on_each_pair's_order": {"agree": 3, "disagree": 0}, "mean_difference": -0.247, "mean_absolute_difference_as_percent_of_the_mean_size": 30.5, "mean_absolute_difference_in_changes_between_members_as_percent_of_their_mean_size": 25.6}, "HSE06-D3(BJ) against r²SCAN+rVV10": {"on_each_member's_sign": {"agree": 3, "disagree": 0}, "on_each_pair's_order": {"agree": 2, "disagree": 0, "too_close_to_tell": 1}, "mean_difference": -0.06, "mean_absolute_difference_as_percent_of_the_mean_size": 8.2, "mean_absolute_difference_in_changes_between_members_as_percent_of_their_mean_size": 41.0}, "ωB97M-V against r²SCAN+rVV10": {"on_each_member's_sign": {"agree": 3, "disagree": 0}, "on_each_pair's_order": {"agree": 3, "disagree": 0}, "mean_difference": -0.147, "mean_absolute_difference_as_percent_of_the_mean_size": 18.1, "mean_absolute_difference_in_changes_between_members_as_percent_of_their_mean_size": 15.4}}}, {"quantity": "the energy of the fastest reaction's top on the layer with one molecule missing, from the reactants, in eV"}]}